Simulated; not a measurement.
{"formula": "SrBAsO5", "space_group": "P3_121", "property": "dielectric response", "method": {"name": "r²SCAN perturbation theory, at 0 K", "program": "dft", "known_error": "In our tests against measurements, in r²SCAN, electronic permittivities of main-group and closed-shell compounds were typically 4% too high (65 crystals)."}, "notes": ["The indices and the reflectance, at normal incidence, hold well below the gap and above the vibrations, and the polarisability is by Clausius and Mossotti's relation. A single permittivity is a mean over directions, and the single index and the reflectance follow from the mean electronic permittivity. The principal indices are listed lowest first, and the birefringence is their spread.", "Tensors have x along a and y in the plane of a and b, and a Born tensor is that of the atom at its site's listed position, with a row for each direction of the field. An element's sites are numbered in the structure's order.", "The listed frequencies are harmonic, at Γ and transverse, with each degenerate set given once, and a negative one is imaginary. Stability away from Γ wasn't calculated.", "The remaining notes are on the crystal's structure and ground state.", "The gap in r²SCAN is typically 20 to 30% too narrow, by our tests."], "values": {"static_permittivity": null, "electronic_permittivity": 2.92, "ionic_permittivity": null, "refractive_index": 1.71, "principal_refractive_indices": [1.698, 1.698, 1.725], "birefringence": 0.027, "reflectance_below_the_gap": 0.068, "electronic_polarisability_Å3_per_formula_unit": 9.29, "static_permittivity_tensor": null, "electronic_permittivity_tensor": [[2.88, 0, 0], [0, 2.88, 0], [0, 0, 2.98]], "born_charges_e": [{"site": "Sr", "mean": 2.6, "tensor": [[2.41, 0, 0], [0, 2.78, 0.03], [0, 0.34, 2.6]]}, {"site": "B", "mean": 2.6, "tensor": [[2.35, 0, 0], [0, 2.69, -0.28], [0, -0.44, 2.74]]}, {"site": "As", "mean": 3.4, "tensor": [[3.65, 0, 0], [0, 3.01, -0.08], [0, 0.11, 3.54]]}, {"site": "O1", "mean": -1.8, "tensor": [[-1.39, 0, 0], [0, -1.55, -0.63], [0, -0.67, -2.46]]}, {"site": "O2", "mean": -1.63, "tensor": [[-1.15, -0.12, -0.14], [-0.21, -2.04, -0.4], [-0.1, -0.28, -1.69]]}, {"site": "O3", "mean": -1.77, "tensor": [[-1.79, 0.67, 0.46], [0.46, -2.0, -0.21], [0.49, -0.37, -1.52]]}], "infrared_active_frequencies_cm-1": [-73, 73, 81, 91, 95, 98, 136, 144, 177, 180, 202, 210, 253, 284, 299, 327, 364, 383, 412, 436, 478, 508, 540, 599, 710, 737, 762, 779, 817, 864, 924, 924, 926, 994, 995, 1159], "permittivity_that_each_adds": null, "other_optical_frequencies_cm-1": [85, 194, 248, 302, 312, 375, 625, 877, 894, 1004], "highest_polar_longitudinal_frequency_cm-1": 1161}, "structure": {"cell": {"a": 7.049, "c": 6.962}, "sites": [["Sr", "3a", 0.3934, 0, "1/3"], ["B", "3a", 0.8988, 0, "1/3"], ["As", "3b", 0.4105, 0, "5/6"], ["O", "3b", 0.9686, 0, "5/6"], ["O", "6c", 0.1452, 0.6, 0.3283], ["O", "6c", 0.1529, 0.337, 0.0235]], "relaxed_in": "r²SCAN", "starting_structure": "a guess, made by putting other elements into another crystal's structure, and relaxing or resizing it with learned potentials"}, "ground_state": {"method": "r²SCAN", "program": "dft", "energy_above_hull_meV_per_atom": 0, "magnetic_order": "none"}, "notes_on_the_results": {"notes": ["The static permittivity is too unsure to count as a result. A vibration at Γ is imaginary, at 73i cm⁻¹, so in r²SCAN the crystal would distort, unless zero-point motion or heat holds it. The ions' response holds only at a minimum. Moving the atoms along the vibration at 73i cm⁻¹ would lower the space group to P3_1. From the electrons and the real vibrations alone, the static permittivity would be 8.91 in the plane of a and b and 8.65 along c, with a mean of 8.83.", "The lowest optical vibration's kinetic energy is 92% O, and the highest one's 51% B and 48% O.", "By site, the lowest vibration's kinetic energy is 76% O1."]}, "run_times": {"this_property": ["r²SCAN DFPT Γ-point phonons, permittivity and Born charges with their ground state (24 atoms, 48 k-points, 48-point k-mesh for the field's response in a reduced basis): 13 min on 16 vCPUs (Intel Xeon)."]}}